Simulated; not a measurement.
{"material": "F-43m HoNiSb(110) on Fm-3m PbSe(110)", "family": "junctions of semiconductors and insulators", "design": {"substrate": "PbSe", "film": "HoNiSb", "fit": 1}, "method": "One abrupt interface between two stoichiometric slabs in vacuum, at 0 K, with the film strained to the substrate. Indices are on the axes of each space group's standard setting. Each crystal was relaxed beforehand in r²SCAN+rVV10 in VASP. The learned potential PET-MAD ranked its faces and endings, and with D3 chose the arrangement, and but for magnetic metals and some other magnets set the film's thinning and inner displacements and each slab's far face, which DFT holds as they are. r²SCAN+rVV10 in our DFT code (PAW, 480 eV, dipole correction) relaxed up to 6 Å on each side of the interface, and the same atoms of each slab alone, for up to three pairs of endings. The values are those of the pair with the highest work of separation less the cost of its two cuts, which is the potential's less what the bare slabs gain in DFT. Band edges are those of the unstrained bulk crystals in HSE06, plus any spin–orbit shift, lined up by the atoms' potentials in each slab's middle, and followed to the interface along any field there. The spin–orbit shifts of PbSe are HSE06's own, on that build. They're how far the whole zone's edges move, against the mean potential, when the coupling is turned on. The spin–orbit shifts of HoNiSb are from r²SCAN in VASP.", "check_against_measurements": {"summary": "The valence offsets were compared with published measurements on 103 pairs, whatever face was measured, and the conduction offsets on 40, many of them derived from measured gaps. They were 0.91 and 0.93 eV off (root mean square). Half of the valence offsets were within 0.38 eV, but 19 missed by over 1 eV, and the worst by 3.9 eV. Sorted afterwards, those with a face that is said to be made neutral by a partly filled plane, or with a warning of a field, did no better than predicting no change, and those with a gap of over 6 eV were about 1.2 eV off. The work and the dipole are unchecked. About a fifth of the library was added after this comparison: most of its magnets, ordered alloys and semimetals, every crystal of over 24 atoms, and those with Pr, Nd or a noble gas.", "properties": {"valence offset": {"bar": "missed, with a mean error in a change of 0.92 eV, against a bar of 0.35 and 1.76 for predicting no change", "least_change_taken_as_resolved": "0.95 eV"}, "conduction offset": {"bar": "missed, with a mean error in a change of 0.70 eV, against a bar of 0.35 and 1.42 for predicting no change", "least_change_taken_as_resolved": "0.95 eV"}}}, "known_limit": "Where our DFT code holds a lanthanide's 4f shell in the core, it uses pslibrary's PAW files with an added f projector. That projector was set by agreement with VASP, so a repeat in VASP isn't wholly independent. Our DFT code often warns that a k-mesh, which is shifted off Γ, lacks the crystal's symmetry. For 107 bulk crystals with that warning, the HSE06 gaps were within 0.1 eV of VASP's. Its effect on the slabs is untested.", "warnings": ["The 4f electrons of Ho are held in the core, as for a trivalent atom, by pslibrary's PAW files with an added f projector that was set by agreement with VASP.", "Nothing tests how far the two crystals would react in time, or whether this interface could be grown. Other faces, endings or oxygen contents can give very different values."], "caution": "Some of these results are doubtful; see the notes after them.", "substrate": {"formula": "PbSe", "space_group": "Fm-3m", "lattice_lengths_A": [6.145, 6.145, 6.145], "face": "(110)", "cells_in_the_ending": 1, "outer_planes_before_relaxing": "PbSe, PbSe at 2.2 Å", "on_the_relaxed_bare_face": "each element's outermost atom lies at a depth of 0.0 Å for Se and 0.1 Å for Pb", "hse06_gap_eV": 0.15, "r2scan_rvv10_gap_without_spin_orbit_coupling_eV": 0.57, "spin_orbit_coupling_included": true, "bare_ionisation_energy_eV": 4.69, "bare_electron_affinity_eV": 4.54}, "film": {"formula": "HoNiSb", "space_group": "F-43m", "lattice_lengths_A": [6.273, 6.273, 6.273], "face": "(110)", "cells_in_the_ending": 1, "outer_planes_before_relaxing": "HoNiSb, HoNiSb at 2.2 Å", "on_the_relaxed_bare_face": "each element's outermost atom lies at a depth of 0.0 Å for Sb, 0.1 Å for Ho and 0.3 Å for Ni", "note": "The lattice lengths are the unstrained crystal's, and the bare levels the strained film's.", "hse06_gap_eV": 0.41, "r2scan_rvv10_gap_without_spin_orbit_coupling_eV": 0.39, "spin_orbit_coupling_included": true, "bare_ionisation_energy_eV": 3.86, "bare_electron_affinity_eV": 3.44}, "fit": "1 cell of HoNiSb(110) on 1 of PbSe(110), with [1-10] along [1-10], in 26.7 Å² and 52 atoms; the film is strained by −2.0% and −2.0% in the plane and +1.5% along its normal", "values": {"valence_offset_eV": null, "conduction_offset_eV": null, "work_of_separation_J_per_m2": 2.03, "shortest_distance_across_A": 2.5, "interface_dipole_eV": null, "alignment": null}, "standard_errors": {"valence_offset_eV": null, "conduction_offset_eV": null, "interface_dipole_eV": null}, "definitions": {"valence_offset_eV": "The film's valence edge less the substrate's.", "conduction_offset_eV": "The film's conduction edge less the substrate's.", "work_of_separation_J_per_m2": "The energy to part the interface into two relaxed slabs, with the film still strained.", "shortest_distance_across_A": "The shortest distance between an atom of the substrate and one of the film.", "interface_dipole_eV": "How far joining raises the film's levels against the substrate's, from where a common vacuum level puts them.", "standard_errors": "Rough allowances for tied endings, a field in a slab, charge in r²SCAN's bands or a semimetal's gap on the k-mesh. They aren't statistical, and leave out the method's own error."}, "search": ["the learned potential PET-MAD, with D3's dispersion, relaxed 32 placings, and has a work of separation of 2.00 J/m² for this one", "PbSe ends, before relaxing and in one cell of its face, in PbSe, PbSe at 2.2 Å", "HoNiSb ends, before relaxing and in one cell of its face, in HoNiSb, HoNiSb at 2.2 Å", "the potential has no spin, and was given Y in place of Ho"], "other_endings": [], "bonding": "shortest distance across 2.50 Å (Ni–Se, the film's atom first); contacts within 1.17 times their covalent radii and 0.7 Å of both atoms' shortest: Ni–Se 3.7 per nm² at 2.50 Å, Ni–Pb 3.7 per nm² at 2.87 Å, Ho–Se 7.5 per nm² at 2.89 Å, Sb–Pb 7.5 per nm² at 3.18 Å", "structure": {"cell_A": [[4.345, 0.0, 0.0], [0.0, 6.145, 0.0], [0.0, 0.0, 57.6]], "symbols": "Pb Se Pb Se Pb Se Pb Se Pb Se Pb Se Pb Se Pb Se Pb Se Pb Se Pb Se Ho Ni Sb Ho Ni Sb Ho Ni Sb Ho Ni Sb Ho Ni Sb Ho Ni Sb Ho Ni Sb Ho Ni Sb Ho Ni Sb Ho Ni Sb", "substrate_atoms": 22, "positions_from_the_learned_potential_A": [[0.0, 0.2, 6.63], [4.34, 2.99, 6.59], [2.17, 3.08, 8.54], [2.17, 6.14, 8.56], [0.0, 0.03, 10.94], [0.0, 3.04, 10.95], [2.17, 3.07, 13.03], [2.17, 0.0, 13.03], [0.0, 0.0, 15.2], [0.0, 3.07, 15.2], [2.17, 3.07, 17.37], [2.17, 0.0, 17.37], [0.0, 0.0, 19.54], [0.0, 3.07, 19.54], [2.17, 3.07, 21.72], [2.17, 0.0, 21.72], [4.34, 6.14, 23.94], [0.0, 3.06, 24.04], [2.18, 3.13, 26.07], [2.17, 6.08, 26.04], [4.34, 0.09, 28.34], [4.34, 3.16, 28.58], [0.0, 6.0, 50.96], [2.18, 1.52, 50.75], [0.0, 2.94, 51.01], [2.18, 2.97, 48.65], [0.0, 4.55, 48.65], [2.17, 6.05, 48.67], [0.0, 6.04, 46.39], [2.18, 1.45, 46.39], [0.0, 2.98, 46.39], [2.18, 2.97, 44.14], [0.0, 4.53, 44.14], [2.18, 6.06, 44.14], [0.0, 6.04, 41.88], [2.18, 1.45, 41.88], [0.0, 2.98, 41.88], [2.18, 2.97, 39.63], [0.0, 4.53, 39.63], [2.18, 6.06, 39.63], [0.0, 6.04, 37.38], [2.18, 1.45, 37.38], [0.0, 2.98, 37.38], [2.18, 2.97, 35.11], [0.0, 4.52, 35.12], [2.17, 6.06, 35.13], [0.0, 6.05, 32.9], [2.17, 1.49, 32.83], [0.0, 2.99, 32.83], [2.17, 2.9, 30.47], [0.0, 4.57, 30.62], [2.17, 6.01, 30.68]], "relaxed_positions_A": [[0.0, 0.2, 6.63], [4.34, 2.99, 6.59], [2.17, 3.08, 8.54], [2.17, 6.14, 8.56], [0.0, 0.03, 10.94], [0.0, 3.04, 10.95], [2.17, 3.07, 13.03], [2.17, 0.0, 13.03], [0.0, 0.0, 15.2], [0.0, 3.07, 15.2], [2.17, 3.07, 17.37], [2.17, 0.0, 17.37], [0.0, 0.0, 19.54], [0.0, 3.07, 19.54], [2.17, 3.07, 21.72], [2.17, 0.0, 21.72], [4.35, 6.14, 23.95], [0.0, 3.05, 24.0], [2.17, 3.13, 26.07], [2.17, 6.08, 26.02], [4.35, 0.12, 28.35], [4.35, 3.18, 28.56], [-0.0, 6.01, 50.9], [2.17, 1.53, 50.69], [0.0, 2.95, 50.94], [2.17, 2.98, 48.59], [0.0, 4.56, 48.59], [2.17, 6.06, 48.61], [0.0, 6.05, 46.33], [2.17, 1.47, 46.33], [0.0, 3.0, 46.32], [2.17, 2.98, 44.07], [0.0, 4.54, 44.07], [2.17, 6.07, 44.07], [0.0, 6.05, 41.82], [2.17, 1.47, 41.82], [0.0, 3.0, 41.82], [2.17, 2.98, 39.57], [0.0, 4.54, 39.57], [2.17, 6.07, 39.57], [0.0, 6.05, 37.32], [2.17, 1.47, 37.32], [0.0, 3.0, 37.32], [2.17, 2.99, 35.06], [0.0, 4.53, 35.08], [2.17, 6.07, 35.09], [0.0, 6.06, 32.87], [2.17, 1.5, 32.81], [0.0, 3.0, 32.79], [2.17, 2.91, 30.45], [0.0, 4.55, 30.65], [2.17, 6.02, 30.66]], "largest_force_eV_per_A": 0.009}, "notes_on_the_results": {"warnings": ["Spin–orbit coupling may close or invert PbSe's gap, so its edges may be out by a few tenths of an eV.", "The comparison with measurements had no search of the whole zone, and took every spin–orbit shift from r²SCAN, so it doesn't test how the edges of PbSe are found here."], "why_null": "Values of valence_offset_eV, conduction_offset_eV, interface_dipole_eV and alignment that aren't known to be sound are left out."}, "run_times": ["structure search with the learned potential PET-MAD and D3 (52 atoms): 99 s on 16 vCPUs (AMD EPYC).", "r²SCAN+rVV10 potentials and edges of a bulk crystal in our DFT code, 2 runs (2 to 3 atoms): 4 to 6 s each on 16 vCPUs (AMD EPYC).", "HSE06 band edges of a bulk crystal in our DFT code (2 atoms): 6 s on 16 vCPUs (AMD EPYC).", "HSE06 band edges of a bulk crystal in our DFT code (3 atoms): 23 s on 16 vCPUs (AMD EPYC).", "r²SCAN+rVV10 relaxation of a slab in our DFT code, 3 runs (22 to 52 atoms): 66 to 232 s each on 16 vCPUs (AMD EPYC, Intel Xeon).", "r²SCAN+rVV10 single point of a slab in our DFT code, 3 runs (22 to 52 atoms): 14 to 89 s each on 16 vCPUs (AMD EPYC).", "HSE06 band edges of PbSe, at listed points and over the zone, in our DFT code (2 atoms): 9 s on 16 vCPUs (Intel Xeon).", "HSE06 band edges of PbSe over the zone, without and with spin–orbit coupling, each started from r²SCAN, in our DFT code (2 atoms): 41 s on 16 vCPUs (Intel Xeon).", "HSE06 band edges of HoNiSb, at listed points and over the zone, in our DFT code (3 atoms): 8 s on 16 vCPUs (AMD EPYC)."]}